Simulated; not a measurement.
{"property": "how strain changes a point defect's energies", "host": "4H-SiC", "formula": "SiC", "defect": "B on a site of C paired with Ge on a site of Si", "symbol": "B_C–Ge_Si", "method": "Plane-wave PAW DFT, in a supercell of 400 sites with one k-point at Γ, Gaussian smearing of 0.01 eV and no symmetry, at 0 K and without vibrations, dispersion or spin–orbit coupling. Each charge starts from its own lowest site, structure and spin, which a search of many sites, rebonded shapes and random moves had found in r²SCAN and HSE06, without strain and with an older build. HSE06 relaxed the atoms to 0.005 eV/Å without strain, and to 0.01 at each strain of the series. DD-r²SCAN and r²SCAN each moved the atoms again, without strain. Each method has its own lattice and elastic constants, and its cutoff's middle is 390 eV in HSE06, 450 eV in DD-r²SCAN and 450 eV in r²SCAN. DD-r²SCAN is a dielectric-dependent global hybrid on r²SCAN, whose 15.1% of exact exchange is the inverse of r²SCAN's optical permittivity. G₀W₀ gives only the slope of the host's gap, on r²SCAN's orbitals and lattice and among 6×6×2 k-points. Each relaxed cell was searched for lower electronic states, with an open shell's net spin held. A strained one starts from the unstrained structure and magnetic order, so another form may come lower under strain. Dipoles come from the stress less the perfect supercell's, averaged over the defect's own symmetry. Charged formation energies have Kumagai and Oba's correction, with r²SCAN's static permittivity and its slope in the strain. Their dipoles take the band edge's own slope, in place of the program's estimated offset.", "known_error": "Against measurements, and as a share of their mean size, HSE06 missed the volumes of 12 dopants in Si, Ge, GaAs and diamond by 20% on average, the pressure shifts of 16 levels in Si, Ge, GaAs and InP by 19%, and the traceless dipoles of 6 defects in Si and diamond by 26%, with every clear sign right. Most of those levels' shifts are largely the band's own. No other host was checked, and so no oxide or nitride.", "definitions": "Strain and stress are positive in tension. The conventional cell's a lies along x and its b in the plane of x and y, and tensors are listed as xx, yy, zz, yz, xz and xy. The elastic dipole is minus the formation energy's slope in the strain, with the atoms' chemical potentials fixed. The relaxation volume is that energy's slope in the pressure, where 1 Å³ is 6.24 meV/GPa. It's the crystal's change of volume at a fixed number of sites. An atom's listed neighbours are only its nearest, and may leave out bonds that are over about a tenth longer. A charged defect's values depend on where its electrons go, and have the Fermi level tied to the valence band's top unless they name the conduction band. Where a strain splits either edge, dipoles and slopes take its mean, while the series takes the highest valence state and the lowest conduction one. Under biaxial strain the crystal is a film on the named plane with a free face, and under uniaxial stress a bar along the named direction with free sides, both by linear elasticity. Slopes are for the printed orientation under each equivalent plane or direction. The series takes at each sign the one that lowers the energy most, as if the defect could turn. Each charge is oriented and turned by itself, so the difference of two charges' printed slopes needn't be a level's. The values hold only for the printed form and its copies under the host's symmetry. Any form on an unlike site or along an unlike bond (basal instead of along c, or the reverse) wasn't strained, though it can lie close in energy and have slopes of the other sign.", "notes": ["At the charge +1: Another spin lay close in the search, so the spin is uncertain."], "host_crystal": {"space_group": "P6_3mc", "a_b_c_Å": {"HSE06": [3.073, 3.073, 10.056], "DD-r²SCAN": [3.069, 3.069, 10.048], "r²SCAN": [3.078, 3.078, 10.077]}, "volume_per_atom_Å3": {"HSE06": 10.28, "DD-r²SCAN": 10.25, "r²SCAN": 10.33}, "bulk_modulus_GPa": {"HSE06": 233, "DD-r²SCAN": 235, "r²SCAN": 227}, "elastic_constants_in_HSE06_GPa": {"C11": 528, "C12": 115, "C13": 58, "C33": 577, "C44": 171, "C66": 207}, "band_gap_eV": {"HSE06": 3.15, "DD-r²SCAN": 3.51, "r²SCAN": 2.61}, "gap_under_pressure_meV_per_GPa": {"HSE06": 2.4, "DD-r²SCAN": 3.0, "r²SCAN": 2.2, "G₀W₀": 4.4}, "dipole_to_add_per_unit_charge_for_the_conduction_band_in_HSE06_eV": [-2.6, -2.6, 6.7, 0.0, 0.0, 0.0]}, "states": [{"charge": 1, "net_spin_μB": 2, "structure_in_HSE06": {"point_group_within_0.04_Å": "m", "in_words": "One Ge has 3 C at 1.93 to 1.95 Å and 1 B at 2.04 Å, and lies on a site of Si, which in the perfect crystal has 4 neighbours at a mean 1.89 Å. One B has 3 Si at 1.92 to 2.00 Å and 1 Ge at 2.04 Å, and lies on a site of C, which in the perfect crystal has 4 neighbours at a mean 1.88 Å. The largest moments, in μB, are 0.42 on B, 0.14 on Ge, 0.13 on Si and 0.13 on Si.", "nearest_atoms_Å": ["Ge 0.00 0.95 0.38", "B 0.00 -0.95 -0.38", "Si 0.00 -0.90 -2.30", "C 0.00 0.90 2.31", "C 1.60 1.80 -0.33", "C -1.60 1.80 -0.33", "Si 1.62 -1.83 0.39", "Si -1.62 -1.83 0.39"]}, "Bader_charges_and_volumes_in_HSE06": "Ge +1.33 e and 10.9 Å³; B -1.86 e and 15.0 Å³; the perfect host's C -2.87 e and 16.3 Å³; the perfect host's Si +2.87 e and 4.3 Å³", "elastic_dipole_eV": {"HSE06": [9.2, 7.9, 14.6, -0.3, 0.0, 0.0], "DD-r²SCAN": [9.3, 7.9, 14.7, -0.3, 0.0, 0.0], "r²SCAN": [9.3, 8.1, 14.1, -0.1, 0.0, 0.0]}, "relaxation_volume_Å3": {"HSE06": 7.3, "DD-r²SCAN": 7.3, "r²SCAN": 7.4}, "relaxation_volume_with_the_Fermi_level_at_the_conduction_band_Å3": {"HSE06": 7.7, "DD-r²SCAN": 7.8, "r²SCAN": 7.8}, "slopes_of_the_formation_energy": {"meV_per_%_of_biaxial_strain": {"(0 0 1)": {"HSE06": -142, "DD-r²SCAN": -145, "r²SCAN": -150}}, "meV_per_%_of_strain_under_uniaxial_stress": {"[1 0 0]": {"HSE06": -64, "DD-r²SCAN": -66, "r²SCAN": -67}, "[1 1 0], [0 1 0]": {"HSE06": -52, "DD-r²SCAN": -54, "r²SCAN": -56}}}}, {"charge": 0, "net_spin_μB": 1, "structure_in_HSE06": {"point_group_within_0.04_Å": "1", "in_words": "One Ge has 3 C at 1.94 to 1.97 Å and 1 B at 2.04 Å, and lies on a site of Si, which in the perfect crystal has 4 neighbours at a mean 1.89 Å. One B has 3 Si at 1.91 to 1.95 Å and 1 Ge at 2.04 Å, and lies on a site of C, which in the perfect crystal has 4 neighbours at a mean 1.88 Å. The largest moments, in μB, are 0.21 on B and 0.13 on Ge.", "nearest_atoms_Å": ["Ge 0.84 -0.45 0.36", "B -0.84 0.45 -0.36", "Si -2.34 -0.51 0.34", "Si -0.75 0.43 -2.27", "C 2.40 0.47 -0.34", "C 0.80 -0.46 2.30", "Si -0.70 2.26 0.36", "C 0.78 -2.29 -0.34"]}, "Bader_charges_and_volumes_in_HSE06": "Ge +1.33 e and 10.8 Å³; B -2.16 e and 15.4 Å³", "elastic_dipole_eV": {"HSE06": [10.1, 8.3, 14.3, 0.3, -0.5, 4.8], "DD-r²SCAN": [11.7, 6.7, 14.5, 0.0, -0.2, 4.5], "r²SCAN": [12.4, 5.8, 14.1, -0.2, -0.3, 3.2]}, "relaxation_volume_Å3": {"HSE06": 7.5, "DD-r²SCAN": 7.5, "r²SCAN": 7.6}, "slopes_of_the_formation_energy": {"meV_per_%_of_biaxial_strain": {"(0 0 1)": {"HSE06": -155, "DD-r²SCAN": -157, "r²SCAN": -156}}, "meV_per_%_of_strain_under_uniaxial_stress": {"[1 0 0]": {"HSE06": -72, "DD-r²SCAN": -93, "r²SCAN": -102}, "[1 1 0]": {"HSE06": -106, "DD-r²SCAN": -95, "r²SCAN": -76}, "[0 1 0]": {"HSE06": -6, "DD-r²SCAN": -1, "r²SCAN": -9}}}}, {"charge": -1, "net_spin_μB": 0, "structure_in_HSE06": {"point_group_within_0.1_Å": "m", "in_words": "One Ge has 1 B at 1.95 Å and 3 C at 1.97 to 1.98 Å, and lies on a site of Si, which in the perfect crystal has 4 neighbours at a mean 1.89 Å. One B has 3 Si at 1.90 Å and 1 Ge at 1.95 Å, and lies on a site of C, which in the perfect crystal has 4 neighbours at a mean 1.88 Å.", "nearest_atoms_Å": ["Ge 0.00 0.92 0.32", "B 0.00 -0.92 -0.32", "Si 1.56 -1.78 0.33", "Si -1.56 -1.78 0.33", "Si 0.00 -0.87 -2.23", "C 1.60 1.85 -0.33", "C -1.60 1.85 -0.33", "C 0.00 0.93 2.30"]}, "Bader_charges_and_volumes_in_HSE06": "Ge +1.25 e and 10.9 Å³; B -2.33 e and 15.3 Å³", "elastic_dipole_eV": {"HSE06": [10.6, 10.0, 14.5, -0.3, 0.0, 0.0], "DD-r²SCAN": [10.6, 10.1, 14.7, -0.3, 0.0, 0.0], "r²SCAN": [10.2, 9.6, 14.3, -0.3, 0.0, 0.0]}, "relaxation_volume_Å3": {"HSE06": 8.1, "DD-r²SCAN": 8.1, "r²SCAN": 8.1}, "relaxation_volume_with_the_Fermi_level_at_the_conduction_band_Å3": {"HSE06": 7.7, "DD-r²SCAN": 7.6, "r²SCAN": 7.7}, "slopes_of_the_formation_energy": {"meV_per_%_of_biaxial_strain": {"(0 0 1)": {"HSE06": -177, "DD-r²SCAN": -180, "r²SCAN": -173}}, "meV_per_%_of_strain_under_uniaxial_stress": {"[1 0 0]": {"HSE06": -73, "DD-r²SCAN": -75, "r²SCAN": -73}, "[1 1 0], [0 1 0]": {"HSE06": -68, "DD-r²SCAN": -70, "r²SCAN": -68}}}}], "levels": [{"transition": "(+1/0)", "above_the_valence_band_eV": {"HSE06": 0.19, "DD-r²SCAN": 0.33, "r²SCAN": 0.04}, "growth_of_its_distance_from_the_valence_band_meV_per_GPa": {"HSE06": 1, "DD-r²SCAN": 1, "r²SCAN": 1}, "growth_of_its_distance_from_the_conduction_band_meV_per_GPa": {"HSE06": 1, "DD-r²SCAN": 2, "r²SCAN": 1}}, {"transition": "(0/-1)", "above_the_valence_band_eV": {"HSE06": 0.7, "DD-r²SCAN": 0.85, "r²SCAN": 0.45}, "growth_of_its_distance_from_the_valence_band_meV_per_GPa": {"HSE06": 3, "DD-r²SCAN": 3, "r²SCAN": 3}, "growth_of_its_distance_from_the_conduction_band_meV_per_GPa": {"HSE06": -1, "DD-r²SCAN": 0, "r²SCAN": -1}}], "agreement_of_the_methods": "Each of the defect's volumes and slopes has 3 methods. Of the 15 that aren't close to zero, they agree on every sign, and their range is a median 4% of the largest size. They agree on the order of the charges' volumes.", "series_in_HSE06": {"hydrostatic_pressure": {"volume_change_%": [-1.5, 0.0, 1.5], "pressure_GPa": [3.6, 0.0, -3.38], "band_gap_eV": [3.154, 3.146, 3.137], "charge_+1": {"change_in_formation_energy_meV": [160, 0, -158], "the_same_at_the_conduction_band_meV": [168, 0, -166], "mean_distance_from_Ge_to_its_3_nearest_C_Å": [1.935, 1.944, 1.954], "mean_distance_from_B_to_its_3_nearest_Si_Å": [1.963, 1.973, 1.984]}, "charge_0": {"change_in_formation_energy_meV": [165, 0, -162], "mean_distance_from_Ge_to_its_3_nearest_C_Å": [1.94, 1.95, 1.959], "mean_distance_from_B_to_its_3_nearest_Si_Å": [1.918, 1.927, 1.936]}, "charge_-1": {"change_in_formation_energy_meV": [177, 0, -174], "mean_distance_from_Ge_to_its_1_nearest_B_Å": [1.938, 1.948, 1.958], "mean_distance_from_B_to_its_3_nearest_Si_Å": [1.891, 1.9, 1.91]}, "(+1/0)_above_the_valence_band_eV": [0.199, 0.194, 0.189], "(0/-1)_above_the_valence_band_eV": [0.707, 0.696, 0.685]}, "biaxial_strain_on_(0 0 1)": {"strain_%": [-2.0, -1.0, 0.0, 1.0, 2.0], "stress_GPa": [-13.71, -6.58, 0.0, 6.06, 11.62], "volume_change_per_unit_strain": 1.8, "band_gap_eV": [2.986, 3.073, 3.146, 3.145, 3.042], "rise_of_the_valence_top_beyond_its_mean_slope_meV": [14, 3, 0, 62, 158], "charge_+1": {"change_in_formation_energy_meV": [278, 141, 0, -86, -151], "the_same_at_the_conduction_band_meV": [118, 68, 0, -87, -255], "mean_distance_from_Ge_to_its_3_nearest_C_Å": [1.925, 1.935, 1.944, 1.954, 1.961], "mean_distance_from_B_to_its_3_nearest_Si_Å": [1.951, 1.962, 1.973, 1.984, 1.99]}, "charge_0": {"change_in_formation_energy_meV": [301, 153, 0, -162, -367], "mean_distance_from_Ge_to_its_3_nearest_C_Å": [1.932, 1.941, 1.95, 1.955, 1.981], "mean_distance_from_B_to_its_3_nearest_Si_Å": [1.911, 1.92, 1.927, 1.932, 1.972]}, "charge_-1": {"change_in_formation_energy_meV": [345, 175, 0, -237, -504], "mean_distance_from_Ge_to_its_1_nearest_B_Å": [1.921, 1.934, 1.948, 1.962, 1.976], "mean_distance_from_B_to_its_3_nearest_Si_Å": [1.88, 1.89, 1.9, 1.911, 1.921]}, "(+1/0)_above_the_valence_band_eV": [0.217, 0.206, 0.194, 0.118, -0.022], "notes": ["At +2%, (+1/0) lies in the valence band, so the charge +1 isn't stable in the gap there, though the supercell holds it."], "(0/-1)_above_the_valence_band_eV": [0.739, 0.718, 0.696, 0.621, 0.559]}, "uniaxial_stress_along_[1 0 0]_unless_another_is_named": {"strain_%": [-1.0, 0.0, 1.0], "stress_GPa": [-5.12, 0.0, 4.87], "volume_change_per_unit_strain": 0.71, "band_gap_eV": [3.04, 3.146, 3.068], "rise_of_the_valence_top_beyond_its_mean_slope_meV": [55, 0, 50], "charge_+1": {"direction": ["[1 1 0]", null, "[1 0 0]"], "change_in_formation_energy_meV": [102, 0, -20], "the_same_at_the_conduction_band_meV": [-4, 0, -98], "mean_distance_from_Ge_to_its_3_nearest_C_Å": [1.942, 1.944, 1.952], "mean_distance_from_B_to_its_3_nearest_Si_Å": [1.971, 1.973, 1.981]}, "charge_0": {"direction": ["[0 1 0]", null, "[1 1 0]"], "change_in_formation_energy_meV": [-5, 0, -114], "mean_distance_from_Ge_to_its_3_nearest_C_Å": [1.95, 1.95, 1.953], "mean_distance_from_B_to_its_3_nearest_Si_Å": [1.93, 1.927, 1.929]}, "charge_-1": {"direction": ["[1 1 0]", null, "[1 0 0]"], "change_in_formation_energy_meV": [14, 0, -123], "mean_distance_from_Ge_to_its_1_nearest_B_Å": [1.941, 1.948, 1.95], "mean_distance_from_B_to_its_3_nearest_Si_Å": [1.897, 1.9, 1.906]}, "(+1/0)_above_the_valence_band_eV": [0.087, 0.194, 0.101], "(0/-1)_above_the_valence_band_eV": [0.714, 0.696, 0.687]}}, "run_times": ["HSE06 relaxation and search for lower states of the perfect supercell, in the DFT code (400 atoms): 36 s on one H200.", "HSE06 relaxation and search for lower states, in the DFT code, 3 runs (400 atoms): 34 to 50 s each on one H100.", "HSE06 relaxations and searches for lower states under strain of the perfect supercell, in the DFT code, 4 runs (400 atoms): 63 to 113 s each on one H200.", "HSE06 relaxations and searches for lower states under strain of the perfect supercell, in the DFT code (400 atoms): 61 s on one H100.", "HSE06 relaxations and searches for lower states under strain, in the DFT code, 3 runs (400 atoms): 215 to 310 s each on one H100.", "DD-r²SCAN relaxation and search for lower states of the perfect supercell, in the DFT code (400 atoms): 45 s on one H100.", "DD-r²SCAN relaxation and search for lower states, in the DFT code, 3 runs (400 atoms): 46 to 82 s each on one H100.", "r²SCAN relaxation and search for lower states of the perfect supercell, in the DFT code (400 atoms): 122 s on 16 vCPUs (AMD EPYC).", "r²SCAN relaxation and search for lower states, in the DFT code, 3 runs (400 atoms): 187 to 602 s each on 16 vCPUs (AMD EPYC 9755)."]}